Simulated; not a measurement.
{"series": "Adsorption of compounds of Hf on bare α-MoO₃(010)", "what_changes": "the ligands", "about": "These values are gathered from the members' own records, and the series may have further members that aren't given here. A pair of members is compared in the methods that have both. The methods disagree on it if two put it in opposite orders, each by more than any stated margin, and it's otherwise too close to tell if one is within that margin. Signs are counted likewise. A percentage is null where the mean size is within the margin. Agreement between methods doesn't show that they're right.", "quantities": [{"quantity": "adsorption energy, in eV", "methods_and_checks": ["Plane-wave PAW DFT, with one adsorbate in a periodic slab's cell. A learned potential proposed the poses, r²SCAN+rVV10 relaxed the best, and the other functionals took its lowest structure, which they relaxed again on metals and left as it was elsewhere, so another form may be lower in them. Each value is for the lowest structure found in which the adsorbate stays whole, counted from the clean slab and the free adsorbate, and is negative for binding. A member that reacted in every start, or in effect in its lowest structure, is missing. Reactions weren't searched for and no barrier was calculated, so a member with no remark on a lower product may be only metastable too. Members can also differ in their cell, as each one's coverage shows, and unlike surfaces in their slab's thickness and in how fully they're ended."], "members": [{"member": "HfF4", "note": "0.8 per nm²; Hf bonded to the surface's O at 2.47 Å; its class is unchecked against measurements", "r²SCAN+rVV10": -0.92, "rev-vdW-DF2": -0.56, "RPBE-D3": -0.35, "HSE06-D3": -0.7, "ωB97M-V": -0.84}, {"member": "HfCl4", "note": "0.8 per nm²; Hf bonded to the surface's O at 2.36 Å; its class is unchecked against measurements", "r²SCAN+rVV10": -0.62, "rev-vdW-DF2": -0.44, "RPBE-D3": -0.4, "HSE06-D3": -0.68, "ωB97M-V": -0.61}, {"member": "HfBr4", "note": "0.8 per nm²; Hf bonded to the surface's O at 2.35 Å; its class is unchecked against measurements", "r²SCAN+rVV10": -0.61, "rev-vdW-DF2": -0.41, "RPBE-D3": -0.4, "HSE06-D3": -0.72, "ωB97M-V": -0.58}, {"member": "HfI4", "note": "0.8 per nm²; Hf bonded to the surface's O at 2.23 Å; the search also met a lower product of a reaction, at -0.67 eV in r²SCAN+rVV10; that product may have a partly filled band, so its energy may depend more than usual on the coverage; its class is unchecked against measurements; its own record has a doubt", "r²SCAN+rVV10": -0.62, "rev-vdW-DF2": -0.44, "RPBE-D3": -0.42, "HSE06-D3": -0.79}, {"member": "Hf(OMe)4", "note": "0.8 per nm²; Hf bonded to the surface's O at 2.42 Å; counted from the monomer, though its vapour can be largely dimers; its class is unchecked against measurements", "r²SCAN+rVV10": -0.58, "rev-vdW-DF2": -0.33, "RPBE-D3": -0.33, "HSE06-D3": -0.43, "ωB97M-V": -0.46}, {"member": "HfCp2Cl2", "note": "0.8 per nm²; no bond to the surface; its class is unchecked against measurements; its own record has a doubt", "r²SCAN+rVV10": -0.59, "rev-vdW-DF2": -0.46, "RPBE-D3": -0.52, "HSE06-D3": -0.66}, {"member": "Hf(NMe2)4", "note": "0.8 per nm²; Hf bonded to the surface's O at 2.19 Å; its class is unchecked against measurements; its own record has a doubt", "r²SCAN+rVV10": -1.86, "rev-vdW-DF2": -1.67, "RPBE-D3": -1.55, "HSE06-D3": -1.42}, {"member": "HfCp(NMe2)3", "note": "0.8 per nm²; Hf bonded to the surface's O at 2.29 Å; its class is unchecked against measurements; its own record has a doubt", "r²SCAN+rVV10": -1.43, "rev-vdW-DF2": -1.17, "RPBE-D3": -1.07, "HSE06-D3": -1.0}, {"member": "Hf(NEtMe)4", "note": "0.8 per nm²; Hf bonded to the surface's O at 2.25 Å; its class is unchecked against measurements; its own record has a doubt", "r²SCAN+rVV10": -1.81, "rev-vdW-DF2": -1.59, "RPBE-D3": -1.5, "HSE06-D3": -1.36}], "agreement": {"margin": 0.05, "all methods": {"on_each_member's_sign": {"agree": 9, "disagree": 0}, "on_each_pair's_order": {"agree": 20, "disagree": 4, "too_close_to_tell": 12}}, "rev-vdW-DF2 against r²SCAN+rVV10": {"on_each_member's_sign": {"agree": 9, "disagree": 0}, "on_each_pair's_order": {"agree": 25, "disagree": 0, "too_close_to_tell": 11}, "mean_difference": 0.219, "mean_absolute_difference_as_percent_of_the_mean_size": 21.8, "mean_absolute_difference_in_changes_between_members_as_percent_of_their_mean_size": 12.4}, "RPBE-D3 against r²SCAN+rVV10": {"on_each_member's_sign": {"agree": 9, "disagree": 0}, "on_each_pair's_order": {"agree": 20, "disagree": 2, "too_close_to_tell": 14}, "mean_difference": 0.278, "mean_absolute_difference_as_percent_of_the_mean_size": 27.7, "mean_absolute_difference_in_changes_between_members_as_percent_of_their_mean_size": 25.8}, "HSE06-D3 against r²SCAN+rVV10": {"on_each_member's_sign": {"agree": 9, "disagree": 0}, "on_each_pair's_order": {"agree": 21, "disagree": 1, "too_close_to_tell": 14}, "mean_difference": 0.142, "mean_absolute_difference_as_percent_of_the_mean_size": 23.2, "mean_absolute_difference_in_changes_between_members_as_percent_of_their_mean_size": 50.5}, "ωB97M-V against r²SCAN+rVV10": {"on_each_member's_sign": {"agree": 4, "disagree": 0}, "on_each_pair's_order": {"agree": 3, "disagree": 0, "too_close_to_tell": 3}, "mean_difference": 0.06, "mean_absolute_difference_as_percent_of_the_mean_size": 8.8, "mean_absolute_difference_in_changes_between_members_as_percent_of_their_mean_size": 36.9}}}]}